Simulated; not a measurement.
{"series": "Pairs of In on a site of Hf with a defect on a site of O in monoclinic HfO2, at the charge +3", "what_changes": "the partner", "about": "These values are gathered from the members' own records, and the series may have further members that aren't given here. A pair of members is compared in the methods that have both. The methods disagree on it if two put it in opposite orders, each by more than any stated margin, and it's otherwise too close to tell if one is within that margin. Signs are counted likewise. A percentage is null where the mean size is within the margin. Agreement between methods doesn't show that they're right.", "quantities": [{"quantity": "the relaxation volume with the Fermi level tied to the conduction band's edge, in Å³", "methods_and_checks": ["Plane-wave PAW DFT, from supercells' stresses, with each method on its own lattice. Against measurements, and as a share of their mean size, HSE06 missed the volumes of 12 dopants in Si, Ge, GaAs and diamond by 20% on average, the pressure shifts of 16 levels in Si, Ge, GaAs and InP by 19%, and the traceless dipoles of 6 defects in Si and diamond by 26%, with every clear sign right. Most of those levels' shifts are largely the band's own. No other host was checked, and so no oxide or nitride."], "members": [{"member": "N on a site of O", "HSE06": 9.5, "DD-r²SCAN": 13.0, "r²SCAN": 12.7}, {"member": "S on a site of O", "HSE06": 15.2, "DD-r²SCAN": 16.3, "r²SCAN": 16.2}], "agreement": {"margin": 0.7, "all methods": {"on_each_member's_sign": {"agree": 2, "disagree": 0}, "on_each_pair's_order": {"agree": 1, "disagree": 0}}, "DD-r²SCAN against HSE06": {"on_each_member's_sign": {"agree": 2, "disagree": 0}, "on_each_pair's_order": {"agree": 1, "disagree": 0}, "mean_difference": 2.3, "mean_absolute_difference_as_percent_of_the_mean_size": 18.6, "mean_absolute_difference_in_changes_between_members_as_percent_of_their_mean_size": 42.1}, "r²SCAN against HSE06": {"on_each_member's_sign": {"agree": 2, "disagree": 0}, "on_each_pair's_order": {"agree": 1, "disagree": 0}, "mean_difference": 2.1, "mean_absolute_difference_as_percent_of_the_mean_size": 17.0, "mean_absolute_difference_in_changes_between_members_as_percent_of_their_mean_size": 38.6}}}]}